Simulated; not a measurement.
{"formula": "Y3Co8", "space_group": "Im-3m", "property": "magnetocrystalline anisotropy and orbital moments", "method": {"name": "r²SCAN with spin–orbit coupling, by second variation with a local stand-in for r²SCAN's exchange–correlation kernel in the spins' response", "program": "dft", "known_error": "We haven't tested its orbital moments against measurements."}, "notes": ["Orbital moments are means over a site's atoms, within atomic spheres, in second variation, and positive where parallel to the atom's spin.", "The finest k-mesh has 125 points, with 185 empty bands and a smearing of 0.1 eV.", "An element's sites are numbered as they come in the structure.", "The remaining notes are on the crystal's structure and ground state.", "r²SCAN can give a metal moments that are too large, or that the real one lacks, and can choose the wrong order."], "values": {"anisotropy_constant_MJ_per_m3": null, "spin_magnetisation_T": 0.82, "orbital_moments_μB": {"spins along a": {"Y": -0.006, "Co1": 0.079, "Co2": 0.072}}}, "structure": {"cell": {"a": 8.774}, "sites": [["Y", "12e", 0.2841, 0, 0], ["Co", "8c", 0.25, 0.25, 0.25], ["Co", "24h", 0, 0.3342, 0.3342]], "relaxed_in": "r²SCAN", "starting_structure": "a guess, made by putting other elements into another crystal's structure, and relaxing or resizing it with learned potentials"}, "ground_state": {"method": "r²SCAN", "program": "dft", "energy_above_hull_meV_per_atom": 0, "magnetic_order": "ferromagnetic"}, "notes_on_the_results": {"notes": ["Spin–orbit coupling is added to the collinear state by second variation. In r²SCAN the spin moments within atomic spheres are Y −0.20, Co1 1.98, Co2 1.76 μB.", "The crystal and its order are cubic, so to second order in the coupling no direction is favoured. The fourth-order constant that is left isn't calculated. In a metal it is usually some hundredths of a MJ/m³, but can be much more where an atom has a large orbital moment."]}, "run_times": {"this_property": ["r²SCAN single point with force-theorem magnetic anisotropy (22 atoms, 5×5×5 k-mesh, spin-polarised): 78 s on 16 vCPUs (Intel Xeon)."]}}